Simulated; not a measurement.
{"formula": "LaPdAl4Ge2", "space_group": "R-3m", "property": "orbital make-up of the electronic states", "method": {"name": "r²SCAN, with Löwdin's projections of the states", "program": "our DFT code", "known_error": "In our tests on 61 crystals, our DFT code and VASP agreed within 0.05 eV on a centre and 1 point on a share nine times in ten, but another choice of orbitals often changes a share by 10 to 60% of itself, and typically moves a centre by 0.1 eV, or by 0.3 for an early metal's d and 0.7 for a metal's p."}, "notes": ["Our DFT code projects the states on free atoms' orbitals, made orthogonal by Löwdin's method, and our own script averages over energy, so counts and shares are approximate.", "A shell's centre is the mean energy of the middle 80% of its filled states, over all its element's atoms, and its marks are the means around their 10% and 90% points. Its count includes its share of the bonds, so a formally empty shell has one too.", "Energies are from the Fermi level, and states are counted down to −12 eV, or −17 for La 5d, Al 3p, Ge 4s and Ge 4p. A shell may have gaps between its marks, so its centre is a mean and needn't be a level. Weight in a distant band can pull a mark far out, and the centre too.", "Densities of states are of both spins, and are converged to about 5%, except beside narrow peaks and in dips. Those at the Fermi level are averaged over about 0.1 eV, so beside a steep edge they take in its tail.", "The rest of the states lies in shells that aren't named, such as most elements' outer s, or in no orbital, as between the atoms. Most metals' empty p shells aren't projected on, so their neighbours' counts and shares take in part of that weight.", "The d shell of La is wide enough to take in part of the neighbours' states, so its weight in the filled states and at the Fermi level can be too high.", "The f shell of La is empty in the free atom, so its count is mixed in from other states, and its weight in the filled states and at the Fermi level depends much on the projection."], "values": {"filled_shells": {"La 5d": {"electrons_per_atom": 2.0, "centre_eV": -2.7, "lower_mark_eV": -7.8, "upper_mark_eV": -0.7}, "La 4f": {"electrons_per_atom": 0.2, "centre_eV": -1.68, "lower_mark_eV": -5.0, "upper_mark_eV": -0.3}, "Pd 4d": {"electrons_per_atom": 9.3, "centre_eV": -4.61, "lower_mark_eV": -5.8, "upper_mark_eV": -3.1}, "Al 3p": {"electrons_per_atom": 2.0, "centre_eV": -3.81, "lower_mark_eV": -8.8, "upper_mark_eV": -0.9}, "Ge 4s": {"electrons_per_atom": 1.3, "centre_eV": -8.79, "lower_mark_eV": -10.3, "upper_mark_eV": -4.8}, "Ge 4p": {"electrons_per_atom": 3.1, "centre_eV": -2.84, "lower_mark_eV": -5.8, "upper_mark_eV": -1.0}}, "states_at_the_fermi_level_per_eV_per_atom": 0.2, "mean_states_per_eV_per_atom_in_ranges_from_the_fermi_level": {"−1.5 to 0 eV": 0.31, "−0.3 to 0 eV": 0.2, "0 to 0.3 eV": 0.21, "0 to 1.5 eV": 0.34}, "shares_at_the_fermi_level_percent": {"Al 3p": 41, "Ge 4p": 19, "La 5d": 18, "Pd 4d": 5, "La 4f": 3, "Ge 4s": 1, "the rest": 14}, "states_at_the_fermi_level_per_eV_per_atom_of_its_element": {"La 5d": 0.28, "La 4f": 0.054, "Pd 4d": 0.072, "Al 3p": 0.16, "Ge 4s": 0.006, "Ge 4p": 0.15}}, "structure": {"cell": {"a": 4.196, "c": 32.165}, "sites": [["La", "3a", 0, 0, 0], ["Pd", "3b", 0, 0, 0.5], ["Al", "6c", 0, 0, 0.1903], ["Al", "6c", 0, 0, 0.4217], ["Ge", "6c", 0, 0, 0.2737]], "relaxed_in": "r²SCAN", "starting_structure": "a guess, made by putting other elements into another crystal's structure, and relaxing or resizing it with learned potentials"}, "ground_state": {"method": "r²SCAN", "program": "our DFT code", "energy_above_hull_meV_per_atom": 0, "magnetic_order": "none"}, "notes_on_the_results": {"notes": ["Within 1.5 eV of the Fermi level the density of states, per eV and atom and averaged over about 0.1 eV, is highest (0.80) at the upper end of that range. Within 1.5 eV of the Fermi level it is lowest (0.18) at −0.05 eV."]}, "run_times": {"this_property": ["Our DFT code, r²SCAN single point with density of states (8 atoms, 10×10×10 k-mesh, 18×18×18 k-mesh for the density of states): 29 s on 16 vCPUs (AMD EPYC)."]}}